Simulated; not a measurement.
{"subject": "Segregation of F to the Σ5 (210)[001] symmetric tilt boundary of Ir (fcc)", "series": ["Guests at the Σ5 (210)[001] symmetric tilt boundary of Ir (fcc), in which the guest changes", "F at the grain boundaries of Ir (fcc), in which the boundary changes", "F at the Σ5 (210)[001] symmetric tilt boundary of fcc metals, in which the host changes"], "method": "Plane-wave PAW r²SCAN, at a cutoff of 570 eV, with no spin–orbit coupling, zero-point energy or entropy. The periodic cell has 150 sites and one guest for every 0.83 nm² of the boundary, 8.6 Å from its images. Its size is fixed, and its second boundary, whose atoms are held, is 13.3 Å away. The learned potential PET-MAD proposed forms at the boundary from 62 starts. r²SCAN relaxed 9 of those forms, mostly the likeliest to be lowest. The perfect crystal, in a cell of 108 sites, was searched likewise. The starts had the guest both on sites and in holes, and an atom that it replaces goes to the perfect crystal. The boundary has more symmetry than the whole cell, so some of the forms that were relaxed may be near copies. Only the lowest of any that match is listed. A guest beside a vacancy wasn't tried, and a large one may lie lower there. Relaxations ran to 0.015 eV/Å, looser than the program's default, on 5 k-points with a Gaussian smearing of 0.25 eV. Each energy is a single point on 25 k-points, at a smearing of 0.15 eV, with a search for lower electronic states, extrapolated to no smearing. In those the program solves a few k-points and interpolates to the rest, which isn't its default, and the search's trials take a coarser mesh. The other cells' meshes are about as dense. The other methods are such single points on r²SCAN's lowest structures, scaled to their own volume of Ir: PBEsol (510 eV, lengths × 0.9959) and RPBE (510 eV, lengths × 1.011). Neighbours are an element's atoms up to 1.25 times as far as its nearest. A segregation energy is a form's energy less that of the guest's lowest form in the perfect crystal, so a negative one means that the boundary binds it. Whether the guest would dissolve or precipitate isn't tested.", "known_errors": "In our tests on 14 cases in metals, twice the area moved the lowest segregation energy by 0.04 eV on average (6% of the mean size, and at most 0.20 eV), and the change in the work of separation by 0.05 eV on average (5% of the mean size, and at most 0.39 eV). Harder searches on other potentials found a form over 0.05 eV lower, in the bulk or at the boundary, in none of 40 random cases, and on the faces in 1 of 40.", "lab_check": "This sort missed its lab check, of segregation energies in metals. Differences between guests' enthalpies in one metal were off by 0.43 eV, or 139% of their measured size. The median of three of our higher-energy boundaries stood for a polycrystal. Ours is the lowest site's energy at 0 K, while a measurement is made hot, and averages over many sites.", "clean_boundary": {"method": "r²SCAN", "crystal": "fcc", "sigma": 5, "disorientation_deg": 36.87, "energy_J_m2": 1.634, "excess_volume_A": 0.4, "work_of_separation_J_m2": 5.07, "roomiest_hole_radius_A": 2.25, "roomiest_hole_radius_in_the_bulk_A": 1.92, "repeat_in_coincidence_cells": 1, "found_by": "A search of 5,099 trials on interatomic potentials, ranked by the learned PET-MAD, varied the grains' slide, the boundary's number of atoms and its repeat, at the crystal's composition. r²SCAN relaxed the lowest candidates, and this is the lowest of those that ended soundly, or the simplest that ties with it."}, "in_the_perfect_crystal": [{"form": "in place of Ir", "r²SCAN": {"site_without_the_guest": {"neighbours": "12 Ir at a mean 2.72 Å", "Voronoi_volume_A3": 14.2}, "guest_off_that_site_A": 0.55, "guest_to_neighbours_A": {"Ir": [2.35, 2.35, 2.35, 2.79, 2.79, 2.79, 2.79, 2.79, 2.79]}, "guest_Voronoi_volume_A3": 14.2, "largest_move_of_the_host_A": 0.06, "guest_Bader_charge_e": -0.66}}], "at_the_boundary": [{"form": "in place of Ir, 0.8 Å from the plane", "r²SCAN": {"site_without_the_guest": {"neighbours": "10 Ir at a mean 2.68 Å", "Voronoi_volume_A3": 14.9}, "guest_off_that_site_A": 0.8, "guest_to_neighbours_A": {"Ir": [2.07, 2.25]}, "guest_Voronoi_volume_A3": 15.6, "largest_move_of_the_host_A": 0.28, "guest_Bader_charge_e": -0.68, "segregation_energy_eV": -1.41}}, {"form": "in place of Ir, 1.0 Å from the plane", "r²SCAN": {"site_without_the_guest": {"neighbours": "11 Ir at a mean 2.74 Å", "Voronoi_volume_A3": 15.5}, "guest_off_that_site_A": 1.05, "guest_to_neighbours_A": {"Ir": [2.11, 2.26]}, "guest_Voronoi_volume_A3": 16.5, "largest_move_of_the_host_A": 0.24, "guest_Bader_charge_e": -0.66, "segregation_energy_eV": -1.35}}, {"form": "interstitial, on the plane", "r²SCAN": {"nearest_site_of_the_clean_cell_A": 1.74, "guest_to_neighbours_A": {"Ir": [2.16, 2.18, 2.19, 2.45, 2.46]}, "guest_Voronoi_volume_A3": 13.0, "largest_move_of_the_host_A": 0.48, "guest_Bader_charge_e": -0.69, "segregation_energy_eV": -1.17}}, {"form": "in place of Ir, on the plane (the roomiest site)", "r²SCAN": {"site_without_the_guest": {"neighbours": "12 Ir at a mean 2.85 Å", "Voronoi_volume_A3": 16.9}, "guest_off_that_site_A": 0.97, "guest_to_neighbours_A": {"Ir": [2.12, 2.13]}, "guest_Voronoi_volume_A3": 17.0, "largest_move_of_the_host_A": 0.1, "guest_Bader_charge_e": -0.64, "segregation_energy_eV": -1.07}}, {"form": "in place of Ir, 3.6 Å from the plane (the tightest site)", "r²SCAN": {"site_without_the_guest": {"neighbours": "12 Ir at a mean 2.72 Å", "Voronoi_volume_A3": 14.2}, "guest_to_neighbours_A": {"Ir": [2.22, 2.65, 2.66, 2.71, 2.72, 2.75, 2.76]}, "guest_Voronoi_volume_A3": 14.2, "largest_move_of_the_host_A": 0.21, "guest_Bader_charge_e": -0.68, "segregation_energy_eV": -0.51}}], "lowest_form": {"segregation_energy_eV": {"r²SCAN": -1.41, "PBEsol": -1.43, "RPBE": -1.34}, "agreement": "The methods agree on the sign. In r²SCAN, PBEsol and RPBE the boundary binds the guest. They span 0.09 eV, or 6% of the largest."}, "cohesion": {"method": "The cell is parted at the weakest cut that was found for the clean boundary (others may be as weak) by 13 Å of vacuum, with a dipole correction, and relaxed. The change in the work of separation is the guest's energy on the faces less that in its lowest form at the boundary (Rice and Wang's measure), so a positive one strengthens it and a negative one embrittles it. This is ideal brittle parting, with no plasticity, and it matters only as far as the guest gathers there. r²SCAN relaxed 6 of the potential's forms on the faces. Some places that would also draw an added Ir atom out of the perfect crystal aren't counted for an added guest.", "lab_check": "This sort passed its lab check, of the sign of a guest's effect on cohesion in metals. Most of those measurements are loose, and the size of the change is unchecked.", "doubts": ["Some of these results are doubtful; see the notes after them."], "with_the_guest_in_its_lowest_form_on_or_just_under_either_face": {"form": "added, 2.0 Å beyond the outermost plane of a face", "r²SCAN": {"guest_to_neighbours_A": {"Ir": [1.89]}, "largest_move_of_the_host_A": 0.11, "guest_Bader_charge_e": -0.58, "change_in_work_function_eV": 0.56, "segregation_energy_eV": -5.15}, "change_in_work_of_separation_eV_per_guest": {"r²SCAN": -3.74, "PBEsol": -3.91, "RPBE": -3.83}, "at_this_coverage": {"r²SCAN": {"J_m2": -0.73, "percent_of_the_clean_work": -14.3}}, "agreement": "The methods agree on the sign. In r²SCAN, PBEsol and RPBE it lowers the work of this parting, which may not be the easiest. They span 0.17 eV, or 4% of the largest."}, "with_the_guest_left_where_that_cut_finds_it": {"form": "1.9 Å beyond the outermost plane of a face, with one Ir site left empty 3.3 Å away", "r²SCAN": {"site_without_the_guest": {"neighbours": "9 Ir at a mean 2.69 Å"}, "guest_off_that_site_A": 3.32, "guest_to_neighbours_A": {"Ir": [1.88]}, "largest_move_of_the_host_A": 0.11, "guest_Bader_charge_e": -0.58, "change_in_work_function_eV": 0.4, "segregation_energy_eV": -3.89}, "change_in_work_of_separation_eV_per_guest": {"r²SCAN": -2.49, "PBEsol": -2.43, "RPBE": -2.7}, "at_this_coverage": {"r²SCAN": {"J_m2": -0.48, "percent_of_the_clean_work": -9.5}}, "agreement": "The methods agree on the sign. In r²SCAN, PBEsol and RPBE it lowers the work of this parting, which may not be the easiest. They span 0.27 eV, or 10% of the largest."}, "notes_on_the_results": {"doubts": ["A form on the faces that relaxed about 0.2 eV lower isn't counted, since in it the guest and another defect lie apart.", "So its faces are metastable, and the value of a guest that disturbs them is unsure by up to about 0.5 eV."]}}, "structure": {"about": "The lowest form at the boundary, relaxed in r²SCAN, in Å, from the guest outwards. The boundary is normal to z.", "cell": [[9.612, 4.299, 0.0], [0.0, 8.598, 0.0], [0.0, 0.0, 26.601]], "atoms": "F 0.00 0.00 0.00; Ir 0.71 -0.25 -1.93; Ir -1.38 1.42 1.07; Ir -1.31 -1.20 1.93; Ir -1.36 -2.17 -0.89; Ir 0.72 2.45 -0.98; Ir 0.62 0.57 2.78; Ir 2.59 1.43 1.03; Ir 0.61 -2.90 1.04; Ir -3.22 -0.36 0.36; Ir 2.49 -1.16 1.84; Ir -1.28 1.44 -2.70; Ir 2.57 -2.08 -0.86; Ir 0.62 3.09 1.89; Ir -3.19 -0.31 -2.05; Ir 0.64 -2.82 -2.68; Ir -1.26 -1.14 -3.58; Ir -3.21 2.22 -0.86; Ir 2.60 1.46 -2.70; Ir 0.63 -2.01 3.58; Ir -3.25 0.56 2.82; Ir -3.22 -2.90 1.01; Ir -1.30 2.27 3.62; Ir 4.44 -0.35 0.35; Ir 2.55 -1.13 -3.57; Ir 0.65 0.59 -4.46; Ir -1.30 -0.31 4.49; Ir 2.55 3.97 0.36; Ir -1.31 -4.65 0.35; Ir -1.29 -3.73 2.81; Ir 0.65 3.16 -3.63; Ir 4.51 -0.30 -2.05; Ir 2.54 2.27 3.61; Ir 4.49 2.23 -0.85; Ir -3.21 -2.86 -2.73; Ir 2.54 -0.31 4.47; Ir 2.59 4.01 -2.07; Ir -1.28 -4.60 -2.07; Ir -3.22 -2.03 3.63; Ir 4.47 0.56 2.81; Ir -3.20 0.61 -4.52; Ir 0.62 1.41 5.38; Ir 0.65 -1.99 -5.31; Ir 4.46 3.13 1.92; Ir -1.27 2.30 -5.33; Ir -1.27 -3.69 -4.53; Ir 0.63 3.99 4.50; Ir 4.45 -2.02 3.62; Ir 2.54 4.88 2.81; Ir -1.29 -2.89 5.40; Ir 0.63 -1.18 6.17; Ir -1.27 -0.27 -6.19; Ir 2.57 2.31 -5.32; Ir 4.49 0.61 -4.53; Ir -3.24 1.42 5.39; Ir -3.18 -1.99 -5.32; Ir 4.50 3.17 -3.63; Ir 2.55 -2.89 5.39; Ir -3.21 -5.48 1.92; Ir 2.56 -0.27 -6.19; Ir -1.30 3.12 6.18; Ir -3.22 -1.18 6.18; Ir 4.48 1.42 5.38; Ir 2.57 4.92 -4.53; Ir -3.22 -4.60 4.50; Ir -1.30 0.54 7.08; Ir 4.49 -1.99 -5.33; Ir 0.65 1.44 -7.08; Ir -3.19 -5.43 -3.64; Ir 4.46 5.72 1.00; Ir 2.55 3.11 6.18; Ir 0.65 4.03 -6.21; Ir 4.47 4.00 4.50; Ir 2.55 0.54 7.08; Ir 4.46 -1.17 6.18; Ir -1.27 -2.85 -7.11; Ir 4.50 5.75 -2.72; Ir -3.20 1.45 -7.11; Ir 0.64 -1.14 -7.88; Ir 0.63 -3.76 7.08; Ir 2.56 -2.85 -7.11; Ir 0.63 2.26 7.94; Ir -1.29 -2.04 7.96; Ir -3.20 -4.57 -6.21; Ir 4.49 1.45 -7.10; Ir -3.20 -1.14 -7.88; Ir -1.28 3.15 -7.89; Ir 2.55 -2.03 7.96; Ir -3.21 -3.76 7.08; Ir 4.49 4.03 -6.20; Ir 0.63 -0.34 8.77; Ir 2.57 3.15 -7.89; Ir -3.22 2.26 7.96; Ir -1.28 0.57 -8.78; Ir 4.49 -1.14 -7.88; Ir 2.56 0.57 -8.79; Ir -3.22 -0.33 8.77; Ir 4.48 2.26 7.96; Ir 0.64 -3.73 -8.80; Ir 4.47 4.84 7.08; Ir -1.29 1.41 9.66; Ir 4.48 -0.33 8.76; Ir 0.64 2.29 -9.66; Ir 2.55 3.96 8.77; Ir -1.28 -2.00 -9.67; Ir -1.29 -4.63 8.77; Ir -3.20 -3.73 -8.79; Ir 2.55 1.41 9.65; Ir 0.63 -2.90 9.66; Ir 2.56 -2.00 -9.67; Ir -3.21 2.29 -9.67; Ir 0.64 -0.30 -10.47; Ir -3.21 -2.89 9.66; Ir -1.29 -1.17 10.58; Ir 4.49 2.29 -9.67; Ir 2.56 -1.17 10.58; Ir -3.21 -0.30 -10.48; Ir 4.49 4.87 -8.79; Ir 0.63 3.13 10.58; Ir 0.63 0.58 11.24; Ir 4.48 -0.30 -10.48; Ir 2.56 3.99 -10.48; Ir -1.28 -4.60 -10.48; Ir -1.29 1.43 -11.37; Ir -3.21 0.58 11.24; Ir 2.56 1.43 -11.37; Ir 0.64 -2.86 -11.37; Ir 4.48 3.13 10.58; Ir -1.29 -3.72 11.24; Ir 4.48 5.71 9.66; Ir 4.48 0.58 11.24; Ir -3.21 -2.86 -11.38; Ir -3.21 -5.47 10.58; Ir -1.29 -1.15 -12.29; Ir 2.56 4.88 11.24; Ir 2.56 -1.15 -12.29; Ir 0.63 -1.96 12.45; Ir 0.63 3.15 -12.29; Ir -1.29 2.34 12.45; Ir 2.56 2.34 12.45; Ir 0.63 0.61 -12.95; Ir -3.21 -1.96 12.45; Ir -3.21 0.61 -12.95; Ir 4.48 -1.96 12.45; Ir 4.48 3.15 -12.29; Ir 4.48 5.73 -11.37; Ir -1.29 -3.69 -12.95; Ir 4.48 0.61 -12.95; Ir -3.21 -5.45 -12.29; Ir 2.56 4.91 -12.95"}, "run_times": ["relaxations with the learned potential PET-MAD, which propose the guest's sites, 4 runs (108 to 150 atoms): 100 to 570 s each on 16 vCPUs (AMD EPYC, Intel Xeon).", "r²SCAN relaxation, 5 runs (108 to 109 atoms): 135 to 604 s each on 8 vCPUs (AMD EPYC).", "r²SCAN single point, with a search for lower electronic states, in the DFT code, 2 runs (108 to 150 atoms): 302 to 1,207 s each on 16 vCPUs (AMD EPYC).", "r²SCAN single point, with a search for lower electronic states, in the DFT code, 6 runs (108 to 151 atoms): 50 to 139 s each on one H100.", "PBEsol stresses of the perfect crystal, for its lattice, in the DFT code (1 atoms): 5 s on 16 vCPUs (AMD EPYC).", "PBEsol single point, with a search for lower electronic states, in the DFT code, 5 runs (108 to 150 atoms): 22 to 130 s each on one H200.", "RPBE stresses of the perfect crystal, for its lattice, in the DFT code (1 atoms): 5 s on 16 vCPUs (AMD EPYC).", "RPBE single point, with a search for lower electronic states, in the DFT code, 3 runs (108 to 150 atoms): 25 to 46 s each on one H200.", "RPBE single point, with a search for lower electronic states, in the DFT code, 4 runs (108 to 151 atoms): 30 to 56 s each on one H100.", "r²SCAN relaxation, 9 runs (150 to 151 atoms): 16 to 26 s each on one H200.", "r²SCAN relaxation, 11 runs (150 to 151 atoms): 15 to 32 s each on one H100.", "r²SCAN single point, with a search for lower electronic states, in the DFT code, 5 runs (150 to 151 atoms): 65 to 116 s each on one H200.", "PBEsol single point, with a search for lower electronic states, in the DFT code, 2 runs (150 to 151 atoms): 31 to 49 s each on one H100.", "r²SCAN relaxation (150 atoms): 446 s on 16 vCPUs (Intel Xeon)."]}